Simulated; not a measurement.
{"property": "local vibrational modes of a defect", "host": "β-Ga₂O₃", "formula": "Ga2O3", "defect": "Si on a site of Ga paired with an interstitial H", "symbol": "Si_Ga–H_i", "charge": "0", "space_group_of_the_host": "C2/m", "series": ["Local modes of an interstitial H paired with another defect, in β-Ga₂O₃", "Local modes of Si_Ga–H_i in β-Ga₂O₃, by charge", "Local modes of Si_Ga–H_i(0) across hosts"], "method": "Every value is calculated by DFT, and not measured, in the plane-wave PAW program VASP 6.6.1, and is in the meta-GGA r²SCAN unless it's under another method's name. The cell has 80 sites, on the lattice of r²SCAN in our DFT code, with one mean-value k-point, a cutoff of 500 eV and the PAW files Ga_d_GW, H_GW, O_GW_new and Si. Each run began with a rough one in PBEsol. The form and spin that it starts from were the lowest at this charge in HSE06, in a search of many sites, shapes and spins in our DFT code, on an earlier build, in which this charge is stable for some Fermi levels. That leaves out states whose carrier spreads into the host's bands. Such a search misses a lower form in about 4% of cases. r²SCAN relaxed that start, and moved each light atom (H#2 and Si#1) by ±0.02 Å along three axes. The other force constants began as the perfect supercell's in r²SCAN, with guessed springs for new bonds. Those that a local mode needs were then calculated, by further moves along it, until at least 95% of it lay along calculated moves. That analysis is by our own code. To compare methods, the screened hybrid HSE06 and the GGAs PBEsol and RPBE were each set to relax the defect in that cell, and to move it there along the highest of those modes, up to three (only the highest of a degenerate set), allowing for a small change in their shape. All keep that one lattice. Each method's own would change its values. A stretch's anharmonic levels solve Schrödinger's equation on r²SCAN's curve along that mode alone. That leaves out its coupling to bends, rotation and the neighbours' own motion, which matters most for H between two atoms or in a strong hydrogen bond. There is no dispersion term, spin–orbit coupling, temperature or zero-point expansion of the lattice.", "lab_check": "For modes of H, r²SCAN passed a check against 43 measured lines, mostly stretches, in Si, Ge, III–V and II–VI compounds and oxides. Taking the anharmonic fundamental where one is given, it was 3.3% off on average and 12% at worst, and its changes between defects in one host were 15% off, with the right sign in all 61 that were over 3%. Ten of those stretches have only a harmonic value, which was 5% too high on average. With the same anharmonic shifts, HSE06 was about 4% off (mostly too high), PBEsol 6% (mostly too low) and RPBE 3%. For modes of heavier atoms, r²SCAN passed a check against 45 measured lines in semiconductors, with none in an oxide. It found no mode for one. Its harmonic values of the rest were 2.0% off on average and 9% at worst, and its changes between defects in one host were 8% off, with the right sign in 269 of the 270 that were over 3%. HSE06 was about 2% off, and PBEsol and RPBE 3 to 4% too low. Over both H and heavier atoms, 45 isotope shifts were 4.6% off. Most of the measured lines were read in abstracts, reviews and tables, and no mode in a gap of the host's bands was among them.", "known_error": "In 95 defects in oxides, nitrides and other crystals with wide gaps, a cell of about twice this size changed local modes by 0.5% on average and 2.6% at most, but for one that relaxed otherwise. A 2×2×2 k-mesh changed those of about 120 defects by 0.2% on average and 3% at most. Harder PAW files at 950 eV changed 115 defects' modes by 0.5% on average and 7% at most. Moving every atom changed three defects' by at most 0.2%. A mode near a band's edge can count as local in one cell and not in another, and one can be missed if it's weakly localised, above all in a gap, or if it lies mostly on a displaced neighbour. Under 1,000 cm⁻¹ HSE06's values, which come from its forces, are now and then rough. ", "definitions": "A local mode here lies outside the perfect crystal's phonon bands (over 1% above their top, or in a gap and 2.5% clear of them), and has at least 30% of its kinetic energy on the light atoms and their neighbours. The defect's other atoms may have modes of their own, which are given apart, and only where they were calculated and lie over 2% above the bands. The point group is that of the atoms within about 3 Å of the defect, to 0.05 Å. Modes that it makes degenerate are given as one, at their mean, since the cell's shape and its k-points can split them, and can lower the point group too. Wavenumbers are harmonic unless they're called anharmonic, and are for each element's commonest isotope. Whether a mode shows in infrared absorption or Raman scattering isn't calculated. A light atom's force constants and own wavenumbers are with every other atom held, along its three principal axes, and aren't lines of a spectrum. Its quartiles are those of the wavenumbers among which its kinetic energy along that axis is shared once all atoms move. Inside the host's bands these are rough, since they rest mostly on the perfect crystal's force constants, and are no sharp lines. A small v is a vacancy.", "notes": ["In the search this charge was not stable in r²SCAN, so it may not occur in equilibrium."], "structure_in_r²SCAN": {"shape": "One Si lies on a 4-fold site of Ga, with 1 H at 1.55 Å and 4 O at 1.70 to 1.75 Å. One H lies between the sites, with 1 Si at 1.55 Å and 1 Ga at 1.73 Å. Those two atoms are 1.55 Å apart.", "point_group": "C1", "atoms_Å": {"Si#1": "0.000 0.000 0.000", "H#2": "-0.905 -1.240 -0.244", "O#3": "1.184 -1.165 0.347", "O#4": "-0.284 0.244 -1.657", "Ga#5": "0.016 -2.675 0.016", "O#6": "-1.163 0.285 1.253", "O#7": "0.937 1.449 0.272"}, "largest_force_left_eV/Å": 0.007}, "electrons_in_r²SCAN": {"net_spin_μB": 0, "least_gap_within_one_spin_at_the_k_point_eV": 3.11, "energies_of_other_net_spins_above_it_unrelaxed_eV": {"2 μB": 3.45}}, "top_of_the_host's_phonon_bands_in_r²SCAN": "809 cm⁻¹, from the force constants of a perfect cell of 170 sites. Those lack the long-range field of the longest longitudinal optical waves, which may lie higher, or in a gap. Without that field a gap among the optical bands can also close, and a mode in it then isn't listed.", "local_modes": [{"r²SCAN_wavenumber_cm⁻¹": 1924, "degeneracy": 1, "lies": "138% above the host's phonon bands", "motion": "It mainly stretches Si#1–H#2.", "shares_of_its_kinetic_energy": {"H#2": 0.97}, "moves_for_a_longest_of_1": {"H#2": "-0.47 -0.88 -0.11"}, "changes_of_bonds_with_those_moves": {"Si#1–H#2": 1.01, "H#2–Ga#5": -0.47}, "isotopes_in_r²SCAN": [{"change": "D in place of H at H#2", "wavenumber_cm⁻¹": 1380, "shift_cm⁻¹": -543.8, "ratio_of_H's_to_D's": 1.394}], "anharmonic_in_r²SCAN": {"fundamental_cm⁻¹": "not given, as the stretch pulls on the neighbours too hard for one coordinate to describe it, which makes its harmonic value rough too", "change_in_Si#1–H#2_in_Å_and_energy_in_eV": ["-0.334 1.251", "-0.167 0.242", "0.000 0.000", "0.167 0.159", "0.334 0.536", "0.501 1.029"]}, "by_method_cm⁻¹": {"r²SCAN": 1924, "HSE06": 1917, "PBEsol": 1831, "RPBE": 1916}, "methods'_range_as_%_of_their_mean": 4.9}, {"r²SCAN_wavenumber_cm⁻¹": 1632, "degeneracy": 1, "lies": "102% above the host's phonon bands", "shares_of_its_kinetic_energy": {"H#2": 0.97}, "moves_for_a_longest_of_1": {"H#2": "-0.86 0.48 -0.17"}, "changes_of_bonds_with_those_moves": {"Si#1–H#2": 0.16, "H#2–Ga#5": 0.89}, "isotopes_in_r²SCAN": [{"change": "D in place of H at H#2", "wavenumber_cm⁻¹": 1174, "shift_cm⁻¹": -458.2, "ratio_of_H's_to_D's": 1.39}], "by_method_cm⁻¹": {"r²SCAN": 1632, "HSE06": 1623, "PBEsol": 1542, "RPBE": 1592}, "methods'_range_as_%_of_their_mean": 5.6}, {"r²SCAN_wavenumber_cm⁻¹": 1204, "degeneracy": 1, "lies": "49% above the host's phonon bands", "motion": "H#2 moves across its bonds to Si#1 and Ga#5: a bend, or wag.", "shares_of_its_kinetic_energy": {"H#2": 0.93, "O#4": 0.03, "O#6": 0.02}, "moves_for_a_longest_of_1": {"H#2": "0.21 0.01 -0.98"}, "isotopes_in_r²SCAN": [{"change": "D in place of H at H#2", "wavenumber_cm⁻¹": 897, "shift_cm⁻¹": -306.8, "ratio_of_H's_to_D's": 1.342}], "by_method_cm⁻¹": {"r²SCAN": 1204, "HSE06": 1190, "PBEsol": 1124, "RPBE": 1152}, "methods'_range_as_%_of_their_mean": 6.8}, {"r²SCAN_wavenumber_cm⁻¹": 843, "degeneracy": 1, "lies": "4% above the host's phonon bands, but so near them that the longest longitudinal optical waves, which the cell lacks, may reach it", "motion": "It mainly stretches O#3–Si#1.", "shares_of_its_kinetic_energy": {"O#3": 0.55, "Si#1": 0.25, "O#4": 0.04}, "moves_for_a_longest_of_1": {"Si#1": "-0.39 0.23 -0.23", "H#2": "0.29 -0.11 0.29", "O#3": "0.91 -0.34 0.24", "O#4": "0.06 -0.06 0.24", "O#6": "0.05 -0.01 0.03", "O#7": "0.11 -0.01 0.04"}, "changes_of_bonds_with_those_moves": {"Si#1–H#2": -0.21, "H#2–Ga#5": -0.31, "Si#1–O#3": 1.39, "Si#1–O#4": -0.58, "Si#1–O#6": -0.14, "Si#1–O#7": 0.11}, "isotopes_in_r²SCAN": [{"change": "³⁰Si in place of ²⁸Si at Si#1", "wavenumber_cm⁻¹": 836, "shift_cm⁻¹": -6.6}, {"change": "¹⁸O in place of ¹⁶O at O#3", "wavenumber_cm⁻¹": 826, "shift_cm⁻¹": -16.8}]}, {"r²SCAN_wavenumber_cm⁻¹": 820, "degeneracy": 1, "lies": "1% above the host's phonon bands, but so near them that the longest longitudinal optical waves, which the cell lacks, may reach it", "motion": "It mainly stretches O#4–Si#1.", "shares_of_its_kinetic_energy": {"O#4": 0.31, "Si#1": 0.17, "O#3": 0.07, "O#6": 0.02}, "moves_for_a_longest_of_1": {"Si#1": "-0.21 -0.07 0.51", "H#2": "0.22 0.11 -0.60", "O#3": "0.45 -0.11 0.04", "O#4": "-0.06 0.24 -0.97", "O#6": "0.17 -0.04 -0.22", "O#7": "0.12 0.18 0.00"}, "changes_of_bonds_with_those_moves": {"Si#1–H#2": -0.21, "Si#1–O#3": 0.39, "Si#1–O#4": 1.46, "Si#1–O#6": -0.78, "Si#1–O#7": 0.3}, "isotopes_in_r²SCAN": [{"change": "³⁰Si in place of ²⁸Si at Si#1", "no_value": "It then mixes with other modes, or no longer counts as local."}, {"change": "¹⁸O in place of ¹⁶O at O#4", "no_value": "It then mixes with other modes, or no longer counts as local."}]}], "light_atoms_in_r²SCAN": [{"atom": "H#2", "neighbours_Å": {"Si#1": 1.554, "Ga#5": 1.725}, "angle_between_them_°": 109, "principal_axes": [{"axis": "-0.47 -0.88 -0.11", "force_constant_eV/Å²": 13.4, "own_wavenumber_cm⁻¹": 1901, "quartiles_cm⁻¹": [1920, 1920, 1920]}, {"axis": "-0.86 0.48 -0.17", "force_constant_eV/Å²": 9.61, "own_wavenumber_cm⁻¹": 1611, "quartiles_cm⁻¹": [1630, 1630, 1630]}, {"axis": "-0.20 -0.01 0.98", "force_constant_eV/Å²": 5.06, "own_wavenumber_cm⁻¹": 1168, "quartiles_cm⁻¹": [1200, 1200, 1200]}], "harmonic_zero_point_energy_saved_by_D_meV": 84}, {"atom": "Si#1", "neighbours_Å": {"H#2": 1.554, "O#3": 1.697, "O#4": 1.698, "O#6": 1.733, "O#7": 1.747}, "principal_axes": [{"axis": "-0.36 0.85 -0.38", "force_constant_eV/Å²": 35.8, "own_wavenumber_cm⁻¹": 590, "quartiles_cm⁻¹": [400, 510, 760]}, {"axis": "0.10 -0.37 -0.92", "force_constant_eV/Å²": 32.9, "own_wavenumber_cm⁻¹": 566, "quartiles_cm⁻¹": [390, 500, 730]}, {"axis": "0.93 0.37 -0.04", "force_constant_eV/Å²": 29.6, "own_wavenumber_cm⁻¹": 536, "quartiles_cm⁻¹": [350, 440, 610]}]}], "bonds_by_method_Å": {"Si#1–H#2": {"r²SCAN": 1.554, "HSE06": 1.557, "PBEsol": 1.576, "RPBE": 1.553}}, "host_crystal": {"primitive_cell_Å": ["0.0000 3.0398 0.0000", "-1.3888 0.0000 5.6410", "6.1283 -1.5199 0.0022"], "supercell_matrices": {"80 sites": [[-1, 1, -1], [2, 0, -1], [-3, -1, -1]]}}, "run_times": ["r²SCAN relaxation, force constants and local modes, in VASP, in the small cell (81 atoms): 3,855 s on 16 vCPUs (AMD EPYC).", "HSE06 relaxation and displacements, in VASP, in the small cell (81 atoms): 3,629 s on 32 vCPUs (AMD EPYC).", "PBEsol relaxation and displacements, in VASP, in the small cell (81 atoms): 832 s on 16 vCPUs (AMD EPYC).", "RPBE relaxation and displacements, in VASP, in the small cell (81 atoms): 850 s on 16 vCPUs (AMD EPYC).", "r²SCAN single point at another spin, in VASP, in the small cell (81 atoms): 275 s on 16 vCPUs (AMD EPYC)."]}